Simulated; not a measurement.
{"series": "Ta clusters on hydroxylated α-Al₂O₃(0001), with 15.3 bridging OH per nm²", "what_changes": "the number of atoms", "about": "These values are gathered from the members' own records, and the series may have further members that aren't given here. A pair of members is compared in the methods that have both. The methods disagree on it if two put it in opposite orders, each by more than any stated margin, and it's otherwise too close to tell if one is within that margin. Signs are counted likewise. A percentage is null where the mean size is within the margin. Agreement between methods doesn't show that they're right.", "quantities": [{"quantity": "heaped less flat, for the whole cluster (positive if flat is lower), in eV", "methods_and_checks": ["Slab DFT in our DFT code, on the lowest flat and heaped clusters that a search with learned potentials and DFT found. Each semilocal method relaxed those, and any hybrid's or VASP's values are single points. A positive binding is a gain. One that breaks or much stretches a bond of the slab counts as reacted, and is used only where no other was found, or where most clusters react. A cluster is heaped if an atom sits on top of others, or stands over 1.2 Å above one and clearly further from the slab, so an upright one counts. Any other is called flat, and can be tilted, puckered or even three-dimensional. Either may be a saddle. This method missed our own marks against measurements. In r²SCAN+rVV10, dimers' binding on metals had a median error of 47% (0.09 eV; always guessing the measured median gives 34%), too strong in 6 of 14, with the right sign in 10 of 11 changes over 0.1 eV. Lone atoms' binding, nearly all on metals, had a median error of 26% (0.53 eV; always guessing the measured median gives 15%), too strong in 21 of 26, with the right sign in 48 of 62 changes over 0.1 eV. Whether the flat cluster of six is the lower gave the observed wetting in 50 of 59 pairs, and wrongly said 'wets' in 9 and 'does not wet' in 0, while guessing that metals alone are wetted gets 50. No nitride, silica or passivated face was among these. The search can miss a form's lowest cluster, and the slab, its mesh or a sheet's cell can be too small. A search of twice the effort from another seed, on 25 random pairs whose surface mostly stays intact, ended over 0.1 eV lower for 8 of 129 structures and as much higher for 1 (by at most 1.2 eV, or 11% of that one's binding against free atoms). It found 6 forms that the first hadn't, and missed 3. With a denser mesh (and a metal one layer thicker) or a wider sheet, the binding per atom of 12 clusters of four against free atoms moved by at most 0.09 eV (2%). Heaped less flat moved by at most 0.11 eV (10% of its mean size), but for one case whose new search missed the lowest heap, by 2.0 eV."], "members": [{"member": "2 atoms", "note": "A reacted structure lies 2.3 eV lower in r²SCAN+rVV10. Its own record lists doubts.", "r²SCAN+rVV10": 0.13, "rev-vdW-DF2": 0.36, "HSE06+D3(BJ)": 0.11}, {"member": "3 atoms", "note": "A reacted structure lies 2.5 eV lower in r²SCAN+rVV10. Its own record lists doubts.", "r²SCAN+rVV10": -0.2, "PBEsol": -0.35, "rev-vdW-DF2": -0.42}, {"member": "4 atoms", "note": "Its flat form's atoms differ in height by 1.0 Å, so that form isn't a level layer. A reacted structure lies 2.1 eV lower in r²SCAN+rVV10. Its own record lists doubts.", "r²SCAN+rVV10": -0.6, "PBEsol": -0.52, "rev-vdW-DF2": -0.66, "HSE06+D3(BJ)": -0.61}, {"member": "5 atoms", "note": "Its flat form's atoms differ in height by 1.1 Å, so that form isn't a level layer. A reacted structure lies 2.1 eV lower in r²SCAN+rVV10. Its own record lists doubts.", "r²SCAN+rVV10": -3.19, "PBEsol": -2.92, "rev-vdW-DF2": -2.96}, {"member": "6 atoms", "note": "Its flat form's atoms differ in height by 1.0 Å, so that form isn't a level layer. A reacted structure lies 2.2 eV lower in r²SCAN+rVV10. Its own record lists doubts.", "r²SCAN+rVV10": -3.69, "PBEsol": -3.73, "rev-vdW-DF2": -3.64, "HSE06+D3(BJ)": -3.53}], "agreement": {"margin": 0.05, "all methods": {"on_each_member's_sign": {"agree": 5, "disagree": 0}, "on_each_pair's_order": {"agree": 10, "disagree": 0}}, "rev-vdW-DF2 against r²SCAN+rVV10": {"on_each_member's_sign": {"agree": 5, "disagree": 0}, "on_each_pair's_order": {"agree": 10, "disagree": 0}, "mean_difference": 0.046, "mean_absolute_difference_as_percent_of_the_mean_size": 10.1, "mean_absolute_difference_in_changes_between_members_as_percent_of_their_mean_size": 11.2}, "PBEsol against r²SCAN+rVV10": {"on_each_member's_sign": {"agree": 4, "disagree": 0}, "on_each_pair's_order": {"agree": 6, "disagree": 0}, "mean_difference": 0.04, "mean_absolute_difference_as_percent_of_the_mean_size": 7.0, "mean_absolute_difference_in_changes_between_members_as_percent_of_their_mean_size": 10.6}, "HSE06+D3(BJ) against r²SCAN+rVV10": {"on_each_member's_sign": {"agree": 3, "disagree": 0}, "on_each_pair's_order": {"agree": 3, "disagree": 0}, "mean_difference": 0.0433, "mean_absolute_difference_as_percent_of_the_mean_size": 4.3, "mean_absolute_difference_in_changes_between_members_as_percent_of_their_mean_size": 4.7}}}, {"quantity": "binding of the last atom, against a lone adatom, in eV", "methods_and_checks": ["Slab DFT in our DFT code, on the lowest flat and heaped clusters that a search with learned potentials and DFT found. Each semilocal method relaxed those, and any hybrid's or VASP's values are single points. A positive binding is a gain. One that breaks or much stretches a bond of the slab counts as reacted, and is used only where no other was found, or where most clusters react. A cluster is heaped if an atom sits on top of others, or stands over 1.2 Å above one and clearly further from the slab, so an upright one counts. Any other is called flat, and can be tilted, puckered or even three-dimensional. Either may be a saddle. This method missed our own marks against measurements. In r²SCAN+rVV10, dimers' binding on metals had a median error of 47% (0.09 eV; always guessing the measured median gives 34%), too strong in 6 of 14, with the right sign in 10 of 11 changes over 0.1 eV. Lone atoms' binding, nearly all on metals, had a median error of 26% (0.53 eV; always guessing the measured median gives 15%), too strong in 21 of 26, with the right sign in 48 of 62 changes over 0.1 eV. Whether the flat cluster of six is the lower gave the observed wetting in 50 of 59 pairs, and wrongly said 'wets' in 9 and 'does not wet' in 0, while guessing that metals alone are wetted gets 50. No nitride, silica or passivated face was among these. The search can miss a form's lowest cluster, and the slab, its mesh or a sheet's cell can be too small. A search of twice the effort from another seed, on 25 random pairs whose surface mostly stays intact, ended over 0.1 eV lower for 8 of 129 structures and as much higher for 1 (by at most 1.2 eV, or 11% of that one's binding against free atoms). It found 6 forms that the first hadn't, and missed 3. With a denser mesh (and a metal one layer thicker) or a wider sheet, the binding per atom of 12 clusters of four against free atoms moved by at most 0.09 eV (2%). Heaped less flat moved by at most 0.11 eV (10% of its mean size), but for one case whose new search missed the lowest heap, by 2.0 eV."], "members": [{"member": "2 atoms", "note": "A reacted structure lies 2.3 eV lower in r²SCAN+rVV10. Its own record lists doubts.", "r²SCAN+rVV10": 3.35, "PBEsol": 4.28, "rev-vdW-DF2": 3.8, "HSE06+D3(BJ)": 2.89}, {"member": "3 atoms", "note": "A reacted structure lies 2.5 eV lower in r²SCAN+rVV10. Its own record lists doubts.", "r²SCAN+rVV10": 4.17, "PBEsol": 4.78, "rev-vdW-DF2": 4.46}, {"member": "4 atoms", "note": "Its flat form's atoms differ in height by 1.0 Å, so that form isn't a level layer. A reacted structure lies 2.1 eV lower in r²SCAN+rVV10. Its own record lists doubts.", "r²SCAN+rVV10": 5.08, "PBEsol": 5.86, "rev-vdW-DF2": 5.49}, {"member": "5 atoms", "note": "Its flat form's atoms differ in height by 1.1 Å, so that form isn't a level layer. A reacted structure lies 2.1 eV lower in r²SCAN+rVV10. Its own record lists doubts.", "r²SCAN+rVV10": 5.18, "PBEsol": 5.45, "rev-vdW-DF2": 5.01}, {"member": "6 atoms", "note": "Its flat form's atoms differ in height by 1.0 Å, so that form isn't a level layer. A reacted structure lies 2.2 eV lower in r²SCAN+rVV10. Its own record lists doubts.", "r²SCAN+rVV10": 4.69, "PBEsol": 5.62, "rev-vdW-DF2": 5.12}], "agreement": {"margin": 0.05, "all methods": {"on_each_member's_sign": {"agree": 5, "disagree": 0}, "on_each_pair's_order": {"agree": 8, "disagree": 2}}, "PBEsol against r²SCAN+rVV10": {"on_each_member's_sign": {"agree": 5, "disagree": 0}, "on_each_pair's_order": {"agree": 8, "disagree": 2}, "mean_difference": 0.704, "mean_absolute_difference_as_percent_of_the_mean_size": 15.7, "mean_absolute_difference_in_changes_between_members_as_percent_of_their_mean_size": 35.9}, "rev-vdW-DF2 against r²SCAN+rVV10": {"on_each_member's_sign": {"agree": 5, "disagree": 0}, "on_each_pair's_order": {"agree": 8, "disagree": 2}, "mean_difference": 0.282, "mean_absolute_difference_as_percent_of_the_mean_size": 7.8, "mean_absolute_difference_in_changes_between_members_as_percent_of_their_mean_size": 30.2}}}, {"quantity": "energy per atom over the bulk metal, in eV", "methods_and_checks": ["Slab DFT in our DFT code, on the lowest flat and heaped clusters that a search with learned potentials and DFT found. Each semilocal method relaxed those, and any hybrid's or VASP's values are single points. A positive binding is a gain. One that breaks or much stretches a bond of the slab counts as reacted, and is used only where no other was found, or where most clusters react. A cluster is heaped if an atom sits on top of others, or stands over 1.2 Å above one and clearly further from the slab, so an upright one counts. Any other is called flat, and can be tilted, puckered or even three-dimensional. Either may be a saddle. This method missed our own marks against measurements. In r²SCAN+rVV10, dimers' binding on metals had a median error of 47% (0.09 eV; always guessing the measured median gives 34%), too strong in 6 of 14, with the right sign in 10 of 11 changes over 0.1 eV. Lone atoms' binding, nearly all on metals, had a median error of 26% (0.53 eV; always guessing the measured median gives 15%), too strong in 21 of 26, with the right sign in 48 of 62 changes over 0.1 eV. Whether the flat cluster of six is the lower gave the observed wetting in 50 of 59 pairs, and wrongly said 'wets' in 9 and 'does not wet' in 0, while guessing that metals alone are wetted gets 50. No nitride, silica or passivated face was among these. The search can miss a form's lowest cluster, and the slab, its mesh or a sheet's cell can be too small. A search of twice the effort from another seed, on 25 random pairs whose surface mostly stays intact, ended over 0.1 eV lower for 8 of 129 structures and as much higher for 1 (by at most 1.2 eV, or 11% of that one's binding against free atoms). It found 6 forms that the first hadn't, and missed 3. With a denser mesh (and a metal one layer thicker) or a wider sheet, the binding per atom of 12 clusters of four against free atoms moved by at most 0.09 eV (2%). Heaped less flat moved by at most 0.11 eV (10% of its mean size), but for one case whose new search missed the lowest heap, by 2.0 eV."], "members": [{"member": "2 atoms", "note": "A reacted structure lies 2.3 eV lower in r²SCAN+rVV10. Its own record lists doubts.", "r²SCAN+rVV10": 5.13, "PBEsol": 5.16, "rev-vdW-DF2": 4.89}, {"member": "3 atoms", "note": "A reacted structure lies 2.5 eV lower in r²SCAN+rVV10. Its own record lists doubts.", "r²SCAN+rVV10": 4.3, "PBEsol": 4.28, "rev-vdW-DF2": 4.04}, {"member": "4 atoms", "note": "Its flat form's atoms differ in height by 1.0 Å, so that form isn't a level layer. A reacted structure lies 2.1 eV lower in r²SCAN+rVV10. Its own record lists doubts.", "r²SCAN+rVV10": 3.65, "PBEsol": 3.57, "rev-vdW-DF2": 3.35}, {"member": "5 atoms", "note": "Its flat form's atoms differ in height by 1.1 Å, so that form isn't a level layer. A reacted structure lies 2.1 eV lower in r²SCAN+rVV10. Its own record lists doubts.", "r²SCAN+rVV10": 3.25, "PBEsol": 3.22, "rev-vdW-DF2": 3.04}, {"member": "6 atoms", "note": "Its flat form's atoms differ in height by 1.0 Å, so that form isn't a level layer. A reacted structure lies 2.2 eV lower in r²SCAN+rVV10. Its own record lists doubts.", "r²SCAN+rVV10": 3.06, "PBEsol": 2.97, "rev-vdW-DF2": 2.81}], "agreement": {"margin": 0.04, "all methods": {"on_each_member's_sign": {"agree": 5, "disagree": 0}, "on_each_pair's_order": {"agree": 10, "disagree": 0}}, "PBEsol against r²SCAN+rVV10": {"on_each_member's_sign": {"agree": 5, "disagree": 0}, "on_each_pair's_order": {"agree": 10, "disagree": 0}, "mean_difference": -0.038, "mean_absolute_difference_as_percent_of_the_mean_size": 1.3, "mean_absolute_difference_in_changes_between_members_as_percent_of_their_mean_size": 5.8}, "rev-vdW-DF2 against r²SCAN+rVV10": {"on_each_member's_sign": {"agree": 5, "disagree": 0}, "on_each_pair's_order": {"agree": 10, "disagree": 0}, "mean_difference": -0.252, "mean_absolute_difference_as_percent_of_the_mean_size": 6.5, "mean_absolute_difference_in_changes_between_members_as_percent_of_their_mean_size": 3.9}}}]}